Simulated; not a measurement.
{"series": "Adsorption of compounds of W on GaN(0001), with NH₂ on three in four of the top Ga atoms and NH₃ on the rest", "what_changes": "the ligands", "about": "These values are gathered from the members' own records, and the series may have further members that aren't given here. A pair of members is compared in the methods that have both. The methods disagree on it if two put it in opposite orders, each by more than any stated margin, and it's otherwise too close to tell if one is within that margin. Signs are counted likewise. A percentage is null where the mean size is within the margin. Agreement between methods doesn't show that they're right.", "quantities": [{"quantity": "adsorption energy, in eV", "methods_and_checks": ["Plane-wave PAW DFT, with one adsorbate in a periodic slab's cell. A learned potential proposed the poses, r²SCAN+rVV10 relaxed the best, and the other functionals took its lowest structure, which they relaxed again on metals and left as it was elsewhere, so another form may be lower in them. Each value is for the lowest structure found in which the adsorbate stays whole, counted from the clean slab and the free adsorbate, and is negative for binding. A member that reacted in every start, or in effect in its lowest structure, is missing. Reactions weren't searched for and no barrier was calculated, so a member with no remark on a lower product may be only metastable too. Members can also differ in their cell, as each one's coverage shows, and unlike surfaces in their slab's thickness and in how fully they're ended."], "members": [{"member": "WCl5", "note": "1.0 per nm²; W bonded to the surface's N at 1.99 Å, hydrogen-bonded, with 1 N–H bond of the slab opened; its class is unchecked against measurements", "r²SCAN+rVV10": -1.0, "rev-vdW-DF2": -0.76, "RPBE-D3": -0.9, "HSE06-D3": -1.31, "ωB97M-V": -1.01}, {"member": "WF6", "note": "1.0 per nm²; no bond to the surface; its class is unchecked against measurements; its own record has a doubt", "r²SCAN+rVV10": -0.33, "rev-vdW-DF2": -0.23, "RPBE-D3": -0.3, "HSE06-D3": -0.34}, {"member": "W(CO)6", "note": "1.0 per nm²; no bond to the surface; its class is unchecked against measurements", "r²SCAN+rVV10": -0.48, "rev-vdW-DF2": -0.36, "RPBE-D3": -0.43, "HSE06-D3": -0.51, "ωB97M-V": -0.51}], "agreement": {"margin": 0.05, "all methods": {"on_each_member's_sign": {"agree": 3, "disagree": 0}, "on_each_pair's_order": {"agree": 3, "disagree": 0}}, "rev-vdW-DF2 against r²SCAN+rVV10": {"on_each_member's_sign": {"agree": 3, "disagree": 0}, "on_each_pair's_order": {"agree": 3, "disagree": 0}, "mean_difference": 0.153, "mean_absolute_difference_as_percent_of_the_mean_size": 25.4, "mean_absolute_difference_in_changes_between_members_as_percent_of_their_mean_size": 20.9}, "RPBE-D3 against r²SCAN+rVV10": {"on_each_member's_sign": {"agree": 3, "disagree": 0}, "on_each_pair's_order": {"agree": 3, "disagree": 0}, "mean_difference": 0.06, "mean_absolute_difference_as_percent_of_the_mean_size": 9.9, "mean_absolute_difference_in_changes_between_members_as_percent_of_their_mean_size": 10.4}, "HSE06-D3 against r²SCAN+rVV10": {"on_each_member's_sign": {"agree": 3, "disagree": 0}, "on_each_pair's_order": {"agree": 3, "disagree": 0}, "mean_difference": -0.117, "mean_absolute_difference_as_percent_of_the_mean_size": 19.3, "mean_absolute_difference_in_changes_between_members_as_percent_of_their_mean_size": 44.8}, "ωB97M-V against r²SCAN+rVV10": {"on_each_member's_sign": {"agree": 2, "disagree": 0}, "on_each_pair's_order": {"agree": 1, "disagree": 0}, "mean_difference": -0.02, "mean_absolute_difference_as_percent_of_the_mean_size": 2.7, "mean_absolute_difference_in_changes_between_members_as_percent_of_their_mean_size": 3.8}}}]}